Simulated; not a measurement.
{"series": "Defects on a site of Al in wurtzite AlN, at the charge +2", "what_changes": "the guest", "about": "These values are gathered from the members' own records, and the series may have further members that aren't given here. A pair of members is compared in the methods that have both. The methods disagree on it if two put it in opposite orders, each by more than any stated margin, and it's otherwise too close to tell if one is within that margin. Signs are counted likewise. A percentage is null where the mean size is within the margin. Agreement between methods doesn't show that they're right.", "quantities": [{"quantity": "the relaxation volume with the Fermi level tied to the conduction band's edge, in Å³", "methods_and_checks": ["Plane-wave PAW DFT, from supercells' stresses, with each method on its own lattice. Against measurements, and as a share of their mean size, HSE06 missed the volumes of 12 dopants in Si, Ge, GaAs and diamond by 20% on average, the pressure shifts of 16 levels in Si, Ge, GaAs and InP by 19%, and the traceless dipoles of 6 defects in Si and diamond by 26%, with every clear sign right. Most of those levels' shifts are largely the band's own. No other host was checked, and so no oxide or nitride."], "members": [{"member": "As on a site of Al", "HSE06": 14.7, "DD-r²SCAN": 14.6, "r²SCAN": 14.8}, {"member": "Ir on a site of Al", "HSE06": 18.3, "DD-r²SCAN": 18.4, "r²SCAN": 18.5}, {"member": "N on a site of Al", "HSE06": 3.5, "DD-r²SCAN": 3.8, "r²SCAN": 4.1}, {"member": "P on a site of Al", "HSE06": 9.7, "DD-r²SCAN": 9.7, "r²SCAN": 9.6}, {"member": "Re on a site of Al", "HSE06": 19.0, "DD-r²SCAN": 19.1, "r²SCAN": 19.0}, {"member": "Ta on a site of Al", "HSE06": 20.4, "DD-r²SCAN": 20.4, "r²SCAN": 20.2}, {"member": "Tc on a site of Al", "HSE06": 18.4, "DD-r²SCAN": 18.5, "r²SCAN": 18.5}, {"member": "W on a site of Al", "HSE06": 19.5, "DD-r²SCAN": 19.5, "r²SCAN": 19.4}, {"member": "vanadium on a site of Al", "HSE06": 15.1, "DD-r²SCAN": 15.1, "r²SCAN": 15.1}], "agreement": {"margin": 0.7, "all methods": {"on_each_member's_sign": {"agree": 9, "disagree": 0}, "on_each_pair's_order": {"agree": 31, "disagree": 0, "too_close_to_tell": 5}}, "DD-r²SCAN against HSE06": {"on_each_member's_sign": {"agree": 9, "disagree": 0}, "on_each_pair's_order": {"agree": 31, "disagree": 0, "too_close_to_tell": 5}, "mean_difference": 0.0556, "mean_absolute_difference_as_percent_of_the_mean_size": 0.5, "mean_absolute_difference_in_changes_between_members_as_percent_of_their_mean_size": 2.0}, "r²SCAN against HSE06": {"on_each_member's_sign": {"agree": 9, "disagree": 0}, "on_each_pair's_order": {"agree": 31, "disagree": 0, "too_close_to_tell": 5}, "mean_difference": 0.0667, "mean_absolute_difference_as_percent_of_the_mean_size": 1.0, "mean_absolute_difference_in_changes_between_members_as_percent_of_their_mean_size": 4.2}}}]}